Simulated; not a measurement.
{"series": "Adsorption of HNMe2 on hydroxylated Al₂O₃, beyond DFT", "what_changes": "its form and face", "about": "These values are gathered from the members' own records, and the series may have further members that aren't given here. A pair of members is compared in the methods that have both. The methods disagree on it if two put it in opposite orders, each by more than any stated margin, and it's otherwise too close to tell if one is within that margin. Signs are counted likewise. A percentage is null where the mean size is within the margin. Agreement between methods doesn't show that they're right.", "quantities": [{"quantity": "adsorption energy, in eV", "methods_and_checks": ["Plane-wave PAW DFT, with one adsorbate in a periodic slab's cell. A learned potential proposed the poses, r²SCAN+rVV10 relaxed the best, and the other functionals took its lowest structure, which they relaxed again on metals and left as it was elsewhere, so another form may be lower in them. Each value is for the lowest structure found in which the adsorbate stays whole, counted from the clean slab and the free adsorbate, and is negative for binding. A member that reacted in every start, or in effect in its lowest structure, is missing. Reactions weren't searched for and no barrier was calculated, so a member with no remark on a lower product may be only metastable too. Members can also differ in their cell, as each one's coverage shows, and unlike surfaces in their slab's thickness and in how fully they're ended. The methods beyond DFT are single points on r²SCAN+rVV10's structures. The RPA takes the whole slab and PBEsol's orbitals, and rSE adds renormalised single excitations. A CCSD(T)-corrected value is RPA+rSE's on the slab, or failing that r²SCAN+rVV10's, plus CCSD(T)'s difference from it on a capped cluster."], "members": [{"member": "hydroxylated α-Al₂O₃(0001), with 15.3 bridging OH per nm²", "note": "0.7 per nm²; hydrogen-bonded; in r²SCAN+rVV10 its class is unchecked against measurements; in RPA+rSE its class is unchecked against measurements", "RPA+rSE": -0.58, "RPA": -0.46, "r²SCAN+rVV10": -0.63, "rev-vdW-DF2": -0.6, "RPBE-D3": -0.63, "HSE06-D3": -0.65, "ωB97M-V": -0.62}, {"member": "amorphous Al₂O₃ with 7.2 OH per nm²", "note": "0.9 per nm²; N bonded to the surface's Al at 2.06 Å; counted from a metastable form of the clean slab; in r²SCAN+rVV10 its class is unchecked against measurements; in RPA+rSE its class is unchecked against measurements", "RPA+rSE": -1.53, "RPA": -1.33, "r²SCAN+rVV10": -1.51, "rev-vdW-DF2": -1.38, "RPBE-D3": -1.4, "HSE06-D3": -1.45, "ωB97M-V": -1.55}], "agreement": {"margin": 0.05, "all methods": {"on_each_member's_sign": {"agree": 2, "disagree": 0}, "on_each_pair's_order": {"agree": 1, "disagree": 0}}, "RPA against RPA+rSE": {"on_each_member's_sign": {"agree": 2, "disagree": 0}, "on_each_pair's_order": {"agree": 1, "disagree": 0}, "mean_difference": 0.16, "mean_absolute_difference_as_percent_of_the_mean_size": 15.2, "mean_absolute_difference_in_changes_between_members_as_percent_of_their_mean_size": 8.4}, "r²SCAN+rVV10 against RPA+rSE": {"on_each_member's_sign": {"agree": 2, "disagree": 0}, "on_each_pair's_order": {"agree": 1, "disagree": 0}, "mean_difference": -0.015, "mean_absolute_difference_as_percent_of_the_mean_size": 3.3, "mean_absolute_difference_in_changes_between_members_as_percent_of_their_mean_size": 7.4}, "rev-vdW-DF2 against RPA+rSE": {"on_each_member's_sign": {"agree": 2, "disagree": 0}, "on_each_pair's_order": {"agree": 1, "disagree": 0}, "mean_difference": 0.065, "mean_absolute_difference_as_percent_of_the_mean_size": 8.1, "mean_absolute_difference_in_changes_between_members_as_percent_of_their_mean_size": 17.9}, "RPBE-D3 against RPA+rSE": {"on_each_member's_sign": {"agree": 2, "disagree": 0}, "on_each_pair's_order": {"agree": 1, "disagree": 0}, "mean_difference": 0.04, "mean_absolute_difference_as_percent_of_the_mean_size": 8.5, "mean_absolute_difference_in_changes_between_members_as_percent_of_their_mean_size": 18.9}, "HSE06-D3 against RPA+rSE": {"on_each_member's_sign": {"agree": 2, "disagree": 0}, "on_each_pair's_order": {"agree": 1, "disagree": 0}, "mean_difference": 0.005, "mean_absolute_difference_as_percent_of_the_mean_size": 7.1, "mean_absolute_difference_in_changes_between_members_as_percent_of_their_mean_size": 15.8}, "ωB97M-V against RPA+rSE": {"on_each_member's_sign": {"agree": 2, "disagree": 0}, "on_each_pair's_order": {"agree": 1, "disagree": 0}, "mean_difference": -0.03, "mean_absolute_difference_as_percent_of_the_mean_size": 2.8, "mean_absolute_difference_in_changes_between_members_as_percent_of_their_mean_size": 2.1}}}]}